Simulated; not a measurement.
{"material": "Pnma Ir₂Si(100) on P-4m2 AlInP₂(100) [zincblende (110)]", "family": "metals on semiconductors and insulators", "design": {"substrate": "AlInP2", "film": "Ir2Si", "fit": 1}, "method": "One abrupt interface between two stoichiometric slabs in vacuum, at 0 K, with the film strained to the substrate. Indices are on the axes of each space group's standard setting. Each crystal was relaxed beforehand in r²SCAN+rVV10 in VASP. The learned potential PET-MAD ranked its faces and endings, and with D3 chose the arrangement, and but for magnetic metals and some other magnets set the film's thinning and inner displacements and each slab's far face, which DFT holds as they are. r²SCAN+rVV10 in our DFT code (PAW, 480 eV, dipole correction) relaxed up to 6 Å on each side of the interface, and the same atoms of each slab alone, for up to three pairs of endings. The values are those of the pair with the highest work of separation less the cost of its two cuts, which is the potential's less what the bare slabs gain in DFT. Band edges are those of the unstrained bulk crystals in HSE06, plus any spin–orbit shift from r²SCAN in VASP, lined up by the atoms' potentials in each slab's middle, and followed to the interface along any field there.", "check_against_measurements": {"summary": "The barriers were compared with published measurements on 249 pairs, whatever face was measured and with a pair's two barriers related by its measured gap, and were 0.45 eV off for electrons and 0.53 for holes (root mean square), with the largest misses on wide gaps. Their differences between two substrates under one metal beat predicting none, though for electrons only narrowly without the gaps of over 5 eV, but those between two metals on one substrate didn't: they were 0.44 eV off against 0.38, though 70% of those measured at 0.2 eV or more had the right sign. The works were compared with those of 62 pairs, mostly from liquid drops on ceramics or glass and then raised by 28% (the median by which the solid metals' calculated surface energies exceed their liquids' measured surface tensions), and were 0.76 J/m² too high on average, most of all on nitrides, SiC and diamond, and their differences were worse than predicting none (1.04 against 0.54 J/m²). The dipole is unchecked. Where two metals' barriers were calculated to differ by 0.65 eV or more, the measured difference was typically a third of that, so a ranking of metals is the calculation's, and may not hold in real contacts. The 25 electron barriers that were calculated at 0.6 eV or less, with 1.5 eV or more for holes, were 0.5 eV too low on average. About a fifth of the library was added after this comparison: most of its magnets, ordered alloys and semimetals, every crystal of over 24 atoms, and those with Pr, Nd or a noble gas. Eleven electron barriers with those metals, seven of them Cr's, were then 0.77 eV off, or 0.43 without Cr on BN, which was 2.2 eV too low. Three more were stopped unfinished.", "properties": {"electron barrier": {"bar": "missed, with an error in a change of substrate of 0.63 eV, against a bar of 0.40 and 1.31 for predicting no change", "least_change_taken_as_resolved": "0.65 eV"}, "hole barrier": {"bar": "missed, with an error in a change of substrate of 0.80 eV, against a bar of 0.40 and 1.71 for predicting no change", "least_change_taken_as_resolved": "0.8 eV"}}, "failed": {"a barrier's change between two metals on one substrate": "an error of 0.44 eV, against a bar of 0.40 and 0.38 for predicting no change", "work of separation": "an error in a change of 1.04 J/m², against a bar of 0.45 and 0.54 for predicting no change"}}, "known_limit": "Against measurements of liquid metals on crystals with a gap, this method's works of separation did worse than predicting no change. They are those of ideal, clean faces, and can be many times the measured ones, above all on diamond, SiC and nitrides.", "warnings": ["Under this face, AlInP₂'s ordered cell has planes with unlike shares of In and Al, where a random alloy's are alike. So its bare levels and the values belong to this ordering and ending, and needn't be the alloy's.", "AlInP₂ is a small ordered cell, which stands for a crystal whose mixed atoms are usually disordered. Its gap and band edges may differ from a random one's by a few tenths of an eV.", "Nothing tests how far the two crystals would react in time, or whether this interface could be grown. Other faces, endings or oxygen contents can give very different values."], "caution": "Some of these results are doubtful; see the notes after them.", "substrate": {"formula": "AlInP2", "space_group": "P-4m2", "lattice_lengths_A": [4.0, 4.0, 5.688], "face": "(100)", "cells_in_the_ending": 1, "outer_planes_before_relaxing": "AlP, InP at 2.0 Å", "on_the_relaxed_bare_face": "each element's outermost atom lies at a depth of 0.0 Å for P, 0.7 Å for Al and 2.1 Å for In", "hse06_gap_eV": 2.19, "r2scan_rvv10_gap_without_spin_orbit_coupling_eV": 1.84, "spin_orbit_coupling_included": true, "bare_ionisation_energy_eV": 5.96, "bare_electron_affinity_eV": 3.77}, "film": {"formula": "Ir2Si", "space_group": "Pnma", "lattice_lengths_A": [5.265, 3.976, 7.646], "face": "(100)", "cells_in_the_ending": 1, "outer_planes_before_relaxing": "Ir₂, IrSi at 1.1 Å, IrSi at 1.8 Å, Ir₂ at 2.8 Å", "on_the_relaxed_bare_face": "each element's outermost atom lies at a depth of 0.0 Å for Ir and 0.5 Å for Si", "note": "The lattice lengths are the unstrained crystal's, and the bare levels the strained film's.", "bare_work_function_eV": 4.58}, "fit": "3 cells of Ir₂Si(100) on 4 of AlInP₂(100), with [010] along [010], in 91.0 Å² and 170 atoms; the film is strained by +0.6% and −0.8% in the plane and +0.3% along its normal", "values": {"electron_barrier_eV": 1.17, "hole_barrier_eV": 1.02, "work_of_separation_J_per_m2": 3.28, "shortest_distance_across_A": 2.29, "interface_dipole_eV": -0.36}, "standard_errors": {}, "definitions": {"electron_barrier_eV": "The substrate's conduction edge less the Fermi level.", "hole_barrier_eV": "The Fermi level less the substrate's valence edge.", "work_of_separation_J_per_m2": "The energy to part the interface into two relaxed slabs, with the film still strained.", "shortest_distance_across_A": "The shortest distance between an atom of the substrate and one of the film.", "interface_dipole_eV": "How far joining raises the film's levels against the substrate's, from where a common vacuum level puts them."}, "search": ["the learned potential PET-MAD, with D3's dispersion, relaxed 96 placings of 6 pairs of endings, and has a work of separation of 3.32 J/m² for this one", "AlInP₂ ends, before relaxing and in one cell of its face, in AlP, InP at 2.0 Å", "Ir₂Si ends, before relaxing and in one cell of its face, in Ir₂, IrSi at 1.1 Å, IrSi at 1.8 Å, Ir₂ at 2.8 Å", "AlInP₂'s indices are on its ordered cell's axes, and its (100) is the (110) face of its parent zincblende"], "other_endings": ["in the same DFT with AlInP₂ ending in InP, AlP at 2.0 Å, which ranks 0.53 J/m² behind: electron barrier 1.28 eV, hole barrier 0.91 eV, dipole −0.29 eV and work of separation 2.76 J/m², with a bare ionisation energy of 5.78 eV for AlInP₂ and Ir–P nearest across (its joined cell's furthest atom, of P, moved 0.97 Å; less sure, for the start of a reaction or of mixing)", "in the same DFT with Ir₂Si ending in Ir, IrSi at 0.8 Å, IrSi at 1.5 Å, Ir₂ at 2.5 Å (the cut goes through a plane of Ir₂, and leaves it partly filled, with Ir), which ranks 0.80 J/m² behind: electron barrier 1.31 eV, hole barrier 0.88 eV, dipole −0.23 eV and work of separation 2.60 J/m², with a bare work function of 4.85 eV for Ir₂Si and Ir–P nearest across (its joined cell's furthest atom, of P, moved 2.15 Å; less sure, for a rearranged joined cell and the start of a reaction or of mixing)"], "bonding": "shortest distance across 2.29 Å (Ir–P, the film's atom first); contacts within 1.17 times their covalent radii and 0.7 Å of both atoms' shortest: Ir–P 12.1 per nm² at 2.29–2.45 Å, Ir–Al 14.3 per nm² at 2.46–2.93 Å, Si–P 1.1 per nm² at 2.47 Å, Si–Al 1.1 per nm² at 2.65 Å", "structure": {"cell_A": [[4.0, 0.0, 0.0], [0.0, 22.752, 0.0], [0.0, 0.0, 44.8]], "symbols": "In P Al P In P Al P In P Al P In P Al P In P Al P In P Al P In P Al P In P Al P In P Al P In P Al P In P Al P In P Al P In P Al P In P Al P In P Al P In P Al P In P Al P In P Al P In P Al P In P Al P Ir Si Si Ir Ir Ir Ir Si Si Ir Ir Ir Ir Si Si Ir Ir Ir Ir Si Si Ir Ir Ir Ir Si Si Ir Ir Ir Ir Si Si Ir Ir Ir Ir Si Si Ir Ir Ir Ir Si Si Ir Ir Ir Ir Si Si Ir Ir Ir Ir Si Si Ir Ir Ir Ir Si Si Ir Ir Ir Ir Si Si Ir Ir Ir Ir Si Si Ir Ir Ir Ir Si Si Ir Ir Ir Ir Si Si Ir Ir Ir", "substrate_atoms": 80, "positions_from_the_learned_potential_A": [[3.99, 22.33, 7.17], [1.99, 3.94, 6.59], [2.0, 2.82, 8.68], [4.0, 1.53, 8.73], [0.0, 22.73, 10.77], [2.0, 4.11, 10.72], [2.0, 2.84, 12.74], [0.0, 1.55, 12.74], [0.0, 0.0, 14.74], [2.0, 4.14, 14.74], [2.0, 2.84, 16.74], [0.0, 1.55, 16.74], [0.0, 0.0, 18.74], [2.0, 4.14, 18.74], [2.05, 2.83, 20.77], [0.06, 1.53, 20.8], [0.15, 22.71, 22.82], [2.1, 4.2, 22.71], [2.15, 4.26, 25.15], [0.21, 1.33, 24.97], [3.99, 5.27, 7.17], [1.99, 9.63, 6.59], [2.0, 8.51, 8.68], [4.0, 7.22, 8.73], [0.0, 5.67, 10.77], [2.0, 9.79, 10.72], [2.0, 8.53, 12.74], [0.0, 7.24, 12.74], [0.0, 5.69, 14.74], [2.0, 9.83, 14.74], [2.0, 8.53, 16.74], [0.0, 7.24, 16.74], [0.0, 5.69, 18.74], [2.0, 9.83, 18.74], [1.82, 8.53, 20.66], [3.84, 7.3, 20.63], [0.12, 5.7, 22.52], [1.59, 9.72, 22.64], [1.85, 8.39, 24.6], [3.82, 7.02, 24.71], [3.99, 10.95, 7.17], [1.99, 15.31, 6.59], [2.0, 14.2, 8.68], [4.0, 12.9, 8.73], [0.0, 11.36, 10.77], [2.0, 15.48, 10.72], [2.0, 14.22, 12.74], [0.0, 12.93, 12.74], [0.0, 11.38, 14.74], [2.0, 15.51, 14.74], [2.0, 14.22, 16.74], [0.0, 12.93, 16.74], [0.0, 11.38, 18.74], [2.0, 15.51, 18.74], [2.01, 14.2, 20.77], [3.99, 12.91, 20.8], [3.57, 11.3, 22.75], [2.11, 15.48, 22.78], [2.17, 15.03, 25.18], [2.9, 12.23, 25.07], [3.99, 16.64, 7.17], [1.99, 21.0, 6.59], [2.0, 19.88, 8.68], [4.0, 18.59, 8.73], [0.0, 17.05, 10.77], [2.0, 21.17, 10.72], [2.0, 19.91, 12.74], [0.0, 18.61, 12.74], [0.0, 17.06, 14.74], [2.0, 21.2, 14.74], [2.0, 19.91, 16.74], [0.0, 18.61, 16.74], [0.0, 17.06, 18.74], [2.0, 21.2, 18.74], [2.07, 19.9, 20.7], [0.07, 18.63, 20.73], [0.11, 17.05, 22.7], [2.15, 21.15, 22.69], [2.23, 20.2, 24.86], [0.23, 18.4, 24.94], [2.28, 19.53, 38.21], [2.28, 21.93, 38.13], [0.28, 2.96, 37.82], [0.28, 0.43, 37.49], [0.28, 20.6, 36.74], [2.28, 2.13, 36.6], [2.28, 22.23, 35.7], [2.28, 19.62, 35.73], [0.28, 0.81, 35.14], [0.28, 3.26, 34.94], [0.28, 21.22, 34.14], [2.28, 1.57, 33.91], [2.28, 19.51, 33.2], [2.27, 21.99, 32.97], [0.28, 3.03, 32.51], [0.27, 0.55, 32.28], [0.28, 20.51, 31.55], [2.26, 2.27, 31.3], [2.26, 22.21, 30.56], [2.27, 19.76, 30.37], [0.25, 0.7, 29.79], [0.23, 3.23, 29.63], [0.26, 21.16, 28.92], [2.24, 1.56, 28.69], [2.26, 19.44, 28.04], [2.22, 21.71, 27.2], [0.2, 3.07, 27.16], [0.22, 0.4, 27.12], [0.23, 20.36, 26.32], [2.21, 1.93, 26.01], [2.28, 4.36, 38.21], [2.28, 6.76, 38.13], [0.28, 10.55, 37.82], [0.28, 8.01, 37.49], [0.28, 5.43, 36.74], [2.28, 9.71, 36.6], [2.28, 7.06, 35.7], [2.28, 4.46, 35.73], [0.28, 8.39, 35.14], [0.28, 10.84, 34.94], [0.28, 6.05, 34.14], [2.28, 9.15, 33.91], [2.28, 4.34, 33.2], [2.27, 6.82, 32.97], [0.28, 10.61, 32.51], [0.27, 8.13, 32.28], [0.28, 5.35, 31.55], [2.3, 9.82, 31.31], [2.26, 7.05, 30.57], [2.26, 4.57, 30.35], [0.28, 8.34, 29.83], [0.33, 10.8, 29.69], [0.24, 6.1, 28.9], [2.29, 9.13, 28.63], [2.19, 4.31, 27.98], [2.25, 6.82, 27.52], [0.3, 10.64, 27.31], [0.31, 8.17, 26.82], [0.15, 5.38, 26.3], [2.26, 10.27, 26.12], [2.28, 11.94, 38.21], [2.28, 14.34, 38.13], [0.28, 18.13, 37.82], [0.28, 15.6, 37.49], [0.28, 13.02, 36.74], [2.28, 17.3, 36.6], [2.28, 14.64, 35.7], [2.28, 12.04, 35.73], [0.28, 15.98, 35.14], [0.28, 18.42, 34.94], [0.28, 13.63, 34.14], [2.28, 16.74, 33.91], [2.28, 11.93, 33.2], [2.27, 14.41, 32.97], [0.28, 18.2, 32.51], [0.27, 15.72, 32.28], [0.28, 12.93, 31.55], [2.27, 17.42, 31.31], [2.3, 14.66, 30.59], [2.29, 12.13, 30.49], [0.27, 15.93, 29.86], [0.27, 18.4, 29.72], [0.33, 13.71, 28.93], [2.25, 16.72, 28.63], [2.44, 12.04, 28.17], [2.27, 14.43, 27.73], [0.24, 18.03, 27.35], [0.17, 15.58, 26.87], [0.9, 12.89, 26.13], [2.22, 17.45, 25.92]], "relaxed_positions_A": [[3.99, 22.33, 7.17], [1.99, 3.94, 6.59], [2.0, 2.82, 8.68], [4.0, 1.53, 8.73], [0.0, 22.73, 10.77], [2.0, 4.11, 10.72], [2.0, 2.84, 12.74], [0.0, 1.55, 12.74], [0.0, 0.0, 14.74], [2.0, 4.14, 14.74], [2.0, 2.84, 16.74], [0.0, 1.55, 16.74], [0.0, 0.0, 18.74], [2.0, 4.14, 18.74], [2.06, 2.84, 20.77], [0.06, 1.52, 20.8], [0.14, 22.72, 22.82], [2.14, 4.21, 22.72], [2.15, 4.25, 25.18], [0.21, 1.35, 24.99], [3.99, 5.27, 7.17], [1.99, 9.63, 6.59], [2.0, 8.51, 8.68], [4.0, 7.22, 8.73], [0.0, 5.67, 10.77], [2.0, 9.79, 10.72], [2.0, 8.53, 12.74], [0.0, 7.24, 12.74], [0.0, 5.69, 14.74], [2.0, 9.83, 14.74], [2.0, 8.53, 16.74], [0.0, 7.24, 16.74], [0.0, 5.69, 18.74], [2.0, 9.83, 18.74], [1.83, 8.55, 20.68], [3.85, 7.3, 20.64], [0.16, 5.69, 22.5], [1.64, 9.73, 22.67], [1.85, 8.37, 24.63], [3.8, 6.99, 24.74], [3.99, 10.95, 7.17], [1.99, 15.31, 6.59], [2.0, 14.2, 8.68], [4.0, 12.9, 8.73], [0.0, 11.36, 10.77], [2.0, 15.48, 10.72], [2.0, 14.22, 12.74], [0.0, 12.93, 12.74], [0.0, 11.38, 14.74], [2.0, 15.51, 14.74], [2.0, 14.22, 16.74], [0.0, 12.93, 16.74], [0.0, 11.38, 18.74], [2.0, 15.51, 18.74], [2.0, 14.2, 20.77], [3.99, 12.9, 20.8], [3.62, 11.3, 22.76], [2.1, 15.5, 22.79], [2.12, 15.06, 25.18], [2.91, 12.21, 25.08], [3.99, 16.64, 7.17], [1.99, 21.0, 6.59], [2.0, 19.88, 8.68], [4.0, 18.59, 8.73], [0.0, 17.05, 10.77], [2.0, 21.17, 10.72], [2.0, 19.91, 12.74], [0.0, 18.61, 12.74], [0.0, 17.06, 14.74], [2.0, 21.2, 14.74], [2.0, 19.91, 16.74], [0.0, 18.61, 16.74], [0.0, 17.06, 18.74], [2.0, 21.2, 18.74], [2.07, 19.91, 20.72], [0.07, 18.63, 20.73], [0.09, 17.06, 22.7], [2.14, 21.16, 22.73], [2.22, 20.22, 24.89], [0.21, 18.39, 24.95], [2.28, 19.52, 38.27], [2.27, 21.91, 38.19], [0.28, 2.95, 37.88], [0.27, 0.42, 37.55], [0.28, 20.59, 36.79], [2.28, 2.12, 36.66], [2.27, 22.21, 35.76], [2.28, 19.61, 35.78], [0.27, 0.8, 35.19], [0.27, 3.24, 34.99], [0.27, 21.2, 34.2], [2.27, 1.56, 33.97], [2.27, 19.5, 33.26], [2.27, 21.98, 33.03], [0.27, 3.02, 32.57], [0.27, 0.54, 32.33], [0.27, 20.5, 31.61], [2.25, 2.28, 31.33], [2.26, 22.19, 30.63], [2.27, 19.76, 30.4], [0.25, 0.72, 29.88], [0.23, 3.22, 29.63], [0.25, 21.18, 28.97], [2.24, 1.51, 28.73], [2.25, 19.46, 28.07], [2.23, 21.72, 27.21], [0.2, 3.08, 27.15], [0.23, 0.39, 27.14], [0.23, 20.34, 26.34], [2.22, 1.94, 26.08], [2.28, 4.35, 38.27], [2.27, 6.75, 38.19], [0.28, 10.54, 37.88], [0.27, 8.0, 37.55], [0.28, 5.42, 36.79], [2.28, 9.7, 36.66], [2.27, 7.05, 35.76], [2.28, 4.44, 35.78], [0.27, 8.38, 35.19], [0.27, 10.83, 34.99], [0.27, 6.04, 34.2], [2.27, 9.14, 33.97], [2.27, 4.33, 33.26], [2.27, 6.81, 33.03], [0.27, 10.6, 32.57], [0.27, 8.12, 32.33], [0.27, 5.33, 31.61], [2.29, 9.81, 31.34], [2.26, 7.02, 30.64], [2.25, 4.57, 30.38], [0.28, 8.35, 29.91], [0.32, 10.8, 29.69], [0.23, 6.11, 28.95], [2.29, 9.07, 28.68], [2.19, 4.34, 28.03], [2.24, 6.81, 27.58], [0.31, 10.6, 27.35], [0.32, 8.19, 26.81], [0.16, 5.37, 26.32], [2.3, 10.26, 26.16], [2.28, 11.93, 38.27], [2.27, 14.33, 38.19], [0.28, 18.12, 37.88], [0.27, 15.59, 37.55], [0.28, 13.0, 36.79], [2.28, 17.29, 36.66], [2.27, 14.63, 35.76], [2.28, 12.03, 35.78], [0.27, 15.97, 35.19], [0.27, 18.41, 34.99], [0.27, 13.62, 34.2], [2.27, 16.73, 33.97], [2.27, 11.92, 33.26], [2.27, 14.4, 33.03], [0.27, 18.19, 32.57], [0.27, 15.7, 32.33], [0.27, 12.92, 31.61], [2.27, 17.42, 31.35], [2.29, 14.64, 30.65], [2.29, 12.12, 30.53], [0.26, 15.95, 29.94], [0.27, 18.4, 29.76], [0.31, 13.74, 28.97], [2.24, 16.7, 28.67], [2.42, 12.07, 28.21], [2.26, 14.44, 27.75], [0.23, 18.04, 27.4], [0.15, 15.59, 26.85], [0.93, 12.87, 26.15], [2.21, 17.48, 25.93]], "largest_force_eV_per_A": 0.068}, "notes_on_the_results": {"warnings": ["The joined cell has rearranged, moving an atom of Al in AlInP₂ by 1.5 Å, and another search could end elsewhere.", "The crystals have begun to react or mix, and the values include that. These atoms have lost at least half of their shortest bonds to their own crystal, and are bonded to the other: 1 Al of AlInP₂ (from P to Ir) and 1 P of AlInP₂ (from Al to Ir)."]}, "run_times": ["structure search with the learned potential PET-MAD and D3 (170 atoms): 593 s on 16 vCPUs (Intel Xeon).", "r²SCAN+rVV10 potentials and edges of a bulk crystal in our DFT code (4 atoms): 5 s on 16 vCPUs (AMD EPYC).", "HSE06 band edges of a bulk crystal in our DFT code (4 atoms): 7 s on 16 vCPUs (AMD EPYC).", "r²SCAN+rVV10 relaxation of a slab in our DFT code, 7 runs (80 to 170 atoms): 194 to 3,611 s each on 16 vCPUs (Intel Xeon).", "r²SCAN+rVV10 single point of a slab in our DFT code, 3 runs (170 atoms): 175 to 317 s each on 60 vCPUs (AMD EPYC, Intel Xeon).", "r²SCAN+rVV10 single point of a slab in our DFT code, 4 runs (80 to 90 atoms): 74 to 167 s each on 16 vCPUs (Intel Xeon)."]}